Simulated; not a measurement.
{"material": "Fd-3m Ge(100) on Fm-3m AgCl(100)", "family": "junctions of semiconductors and insulators", "design": {"substrate": "AgCl", "film": "Ge", "fit": 1}, "method": "One abrupt interface between two stoichiometric slabs in vacuum, at 0 K, with the film strained to the substrate. Indices are on the axes of each space group's standard setting. Each crystal was relaxed beforehand in r²SCAN+rVV10 in VASP. The learned potential PET-MAD ranked its faces and endings, and with D3 chose the arrangement, and but for magnetic metals and some other magnets set the film's thinning and inner displacements and each slab's far face, which DFT holds as they are. r²SCAN+rVV10 in our DFT code (PAW, 480 eV, dipole correction) relaxed up to 6 Å on each side of the interface, and the same atoms of each slab alone, for up to three pairs of endings. The values are those of the pair with the highest work of separation less the cost of its two cuts, which is the potential's less what the bare slabs gain in DFT. Band edges are those of the unstrained bulk crystals in HSE06, plus any spin–orbit shift from r²SCAN in VASP, lined up by the atoms' potentials in each slab's middle, and followed to the interface along any field there.", "check_against_measurements": {"summary": "The valence offsets were compared with published measurements on 103 pairs, whatever face was measured, and the conduction offsets on 40, many of them derived from measured gaps. They were 0.91 and 0.93 eV off (root mean square). Half of the valence offsets were within 0.38 eV, but 19 missed by over 1 eV, and the worst by 3.9 eV. Sorted afterwards, those with a face that is said to be made neutral by a partly filled plane, or with a warning of a field, did no better than predicting no change, and those with a gap of over 6 eV were about 1.2 eV off. The work and the dipole are unchecked. About a fifth of the library was added after this comparison: most of its magnets, ordered alloys and semimetals, every crystal of over 24 atoms, and those with Pr, Nd or a noble gas.", "properties": {"valence offset": {"bar": "missed, with a mean error in a change of 0.92 eV, against a bar of 0.35 and 1.76 for predicting no change", "least_change_taken_as_resolved": "0.95 eV"}, "conduction offset": {"bar": "missed, with a mean error in a change of 0.70 eV, against a bar of 0.35 and 1.42 for predicting no change", "least_change_taken_as_resolved": "0.95 eV"}}}, "known_limit": "Our DFT code often warns that a k-mesh, which is shifted off Γ, lacks the crystal's symmetry. For 107 bulk crystals with that warning, the HSE06 gaps were within 0.1 eV of VASP's. Its effect on the slabs is untested.", "warnings": ["Nothing tests how far the two crystals would react in time, or whether this interface could be grown. Other faces, endings or oxygen contents can give very different values."], "caution": "Some of these results are doubtful; see the notes after them.", "substrate": {"formula": "AgCl", "space_group": "Fm-3m", "lattice_lengths_A": [5.502, 5.502, 5.502], "face": "(100)", "cells_in_the_ending": 1, "outer_planes_before_relaxing": "AgCl, AgCl at 2.8 Å", "on_the_relaxed_bare_face": "each element's outermost atom lies at a depth of 0.0 Å for Cl and 0.3 Å for Ag", "hse06_gap_eV": 2.36, "r2scan_rvv10_gap_without_spin_orbit_coupling_eV": 1.42, "spin_orbit_coupling_included": true, "bare_ionisation_energy_eV": 6.31, "bare_electron_affinity_eV": 3.96}, "film": {"formula": "Ge", "space_group": "Fd-3m", "lattice_lengths_A": [5.658, 5.658, 5.658], "face": "(100)", "cells_in_the_ending": 1, "outer_planes_before_relaxing": "Ge, Ge at 1.4 Å, Ge at 2.8 Å", "note": "The lattice lengths are the unstrained crystal's, and the bare levels the strained film's.", "hse06_gap_eV": 0.67, "r2scan_rvv10_gap_without_spin_orbit_coupling_eV": 0.44, "spin_orbit_coupling_included": true, "bare_ionisation_energy_eV": 4.62, "bare_electron_affinity_eV": 3.95}, "fit": "1 cell of Ge(100) on 1 of AgCl(100), with [01-1] along [011], in 15.1 Å² and 34 atoms; the film is strained by −2.8% and −2.8% in the plane and +2.6% along its normal", "values": {"valence_offset_eV": 1.01, "conduction_offset_eV": -0.68, "work_of_separation_J_per_m2": 1.23, "shortest_distance_across_A": 2.54, "interface_dipole_eV": -0.69, "alignment": "straddling (type I), with the lower conduction edge in Ge and the higher valence edge in Ge"}, "standard_errors": {}, "definitions": {"valence_offset_eV": "The film's valence edge less the substrate's.", "conduction_offset_eV": "The film's conduction edge less the substrate's.", "work_of_separation_J_per_m2": "The energy to part the interface into two relaxed slabs, with the film still strained.", "shortest_distance_across_A": "The shortest distance between an atom of the substrate and one of the film.", "interface_dipole_eV": "How far joining raises the film's levels against the substrate's, from where a common vacuum level puts them."}, "search": ["the learned potential PET-MAD, with D3's dispersion, relaxed 32 placings, and has a work of separation of 1.25 J/m² for this one", "AgCl ends, before relaxing and in one cell of its face, in AgCl, AgCl at 2.8 Å", "Ge ends, before relaxing and in one cell of its face, in Ge, Ge at 1.4 Å, Ge at 2.8 Å", "the far face of Ge, away from the interface, is capped with hydrogen, which the count of atoms includes"], "other_endings": [], "bonding": "shortest distance across 2.54 Å (Ge–Ag, the film's atom first); contacts within 1.17 times their covalent radii and 0.7 Å of both atoms' shortest: Ge–Ag 13.2 per nm² at 2.54 Å", "structure": {"cell_A": [[3.891, 0.0, 0.0], [0.0, 3.891, 0.0], [0.0, 0.0, 60.48]], "symbols": "Ag Cl Ag Cl Ag Cl Ag Cl Ag Cl Ag Cl Ag Cl Ag Cl Ge Ge Ge Ge Ge Ge Ge Ge Ge Ge Ge Ge Ge Ge Ge Ge H H", "substrate_atoms": 16, "positions_from_the_learned_potential_A": [[1.95, 1.97, 7.99], [0.01, 0.03, 7.78], [0.02, 0.02, 10.56], [1.97, 1.97, 10.69], [1.95, 1.95, 13.41], [0.0, 0.0, 13.41], [0.0, 0.0, 16.16], [1.95, 1.95, 16.16], [1.95, 1.95, 18.91], [0.0, 0.0, 18.91], [0.0, 0.0, 21.66], [1.95, 1.95, 21.66], [1.93, 1.95, 24.48], [3.88, 0.0, 24.35], [2.99, 3.88, 28.41], [1.92, 1.94, 27.14], [3.5, 0.0, 51.73], [1.55, 3.88, 50.32], [1.55, 1.93, 48.88], [3.49, 1.93, 47.43], [3.49, 3.88, 45.98], [1.54, 3.88, 44.52], [1.54, 1.93, 43.07], [3.49, 1.93, 41.62], [3.49, 3.88, 40.17], [1.54, 3.88, 38.72], [1.54, 1.93, 37.27], [3.49, 1.93, 35.82], [3.49, 3.87, 34.36], [1.54, 3.88, 32.9], [1.6, 1.93, 31.44], [3.55, 1.94, 29.97], [3.49, 2.72, 52.7], [3.49, 1.19, 52.67]], "relaxed_positions_A": [[1.95, 1.97, 7.99], [0.01, 0.03, 7.78], [0.02, 0.02, 10.56], [1.97, 1.97, 10.69], [1.95, 1.95, 13.41], [0.0, 0.0, 13.41], [0.0, 0.0, 16.16], [1.95, 1.95, 16.16], [1.95, 1.95, 18.91], [0.0, 0.0, 18.91], [0.0, 0.0, 21.66], [1.95, 1.95, 21.66], [1.92, 1.94, 24.41], [3.89, -0.0, 24.38], [3.0, 3.88, 28.38], [2.02, 1.94, 27.07], [3.48, 0.01, 51.68], [1.53, 3.88, 50.26], [1.53, 1.94, 48.82], [3.47, 1.94, 47.37], [3.47, 3.88, 45.92], [1.52, 3.88, 44.47], [1.52, 1.94, 43.02], [3.47, 1.94, 41.56], [3.47, 3.88, 40.11], [1.52, 3.88, 38.66], [1.52, 1.94, 37.21], [3.47, 1.94, 35.76], [3.46, 3.88, 34.3], [1.51, 3.88, 32.85], [1.57, 1.94, 31.39], [3.51, 1.94, 29.94], [3.47, 2.73, 52.64], [3.47, 1.2, 52.61]], "largest_force_eV_per_A": 0.017}, "notes_on_the_results": {"warnings": ["Alone, the slab of Ge has states deep in its gap, as a face that isn't fully reconstructed does. Its bare levels, the dipole and the work may therefore be far from a real surface's, and so may the line-up where the crystals hardly bond.", "The joined cell has next to no gap in r²SCAN, so the offsets depend on how the states there are filled.", "The joined cell has rearranged, moving an atom of Ag in AgCl by 1.5 Å, and another search could end elsewhere.", "The crystals have begun to react or mix, and the values include that. These atoms have lost at least half of their shortest bonds to their own crystal, and are bonded to the other: 1 Ag of AgCl (from Cl to Ge)."]}, "run_times": ["structure search with the learned potential PET-MAD and D3 (34 atoms): 129 s on 16 vCPUs (AMD EPYC).", "r²SCAN+rVV10 potentials and edges of a bulk crystal in our DFT code, 2 runs (2 atoms): 3 to 7 s each on 16 vCPUs (AMD EPYC, Intel Xeon).", "HSE06 band edges of a bulk crystal in our DFT code, 2 runs (2 atoms): 4 to 9 s each on 16 vCPUs (AMD EPYC, Intel Xeon).", "r²SCAN+rVV10 relaxation of a slab in our DFT code, 3 runs (16 to 34 atoms): 15 to 79 s each on 16 vCPUs (AMD EPYC, Intel Xeon).", "r²SCAN+rVV10 single point of a slab in our DFT code, 3 runs (16 to 34 atoms): 17 to 57 s each on 16 vCPUs (Intel Xeon)."]}